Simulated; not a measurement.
{"subject": "Segregation of Si to the Σ19 (331)[1-10] symmetric tilt boundary of Al (fcc)", "series": ["Guests at the Σ19 (331)[1-10] symmetric tilt boundary of Al (fcc), in which the guest changes", "Si at the grain boundaries of Al (fcc), in which the boundary changes", "Si at the Σ19 (331)[1-10] symmetric tilt boundary of fcc metals, in which the host changes"], "method": "Plane-wave PAW r²SCAN, at a cutoff of 300 eV, with no spin–orbit coupling, zero-point energy or entropy. The periodic cell has 150 sites and one guest for every 0.87 nm² of the boundary, 9.4 Å from its images. Its size is fixed, and its second boundary, whose atoms are held, is 14.2 Å away. The learned potential PET-MAD proposed forms at the boundary from 52 starts. r²SCAN relaxed 6 of those forms, mostly the likeliest to be lowest. The perfect crystal, in a cell of 256 sites, was searched likewise. The starts had the guest both on sites and in holes, and an atom that it replaces goes to the perfect crystal. A guest beside a vacancy wasn't tried, and a large one may lie lower there. Relaxations ran to 0.015 eV/Å, looser than the program's default, on 4 k-points with a Gaussian smearing of 0.25 eV. Each energy is a single point on 22 k-points, at a smearing of 0.15 eV, with a search for lower electronic states, extrapolated to no smearing. In those the program solves a few k-points and interpolates to the rest, which isn't its default, and the search's trials take a coarser mesh. The other cells' meshes are about as dense. The other methods are such single points on r²SCAN's lowest structures, scaled to their own volume of Al: PBEsol (300 eV, lengths × 1.0048) and RPBE (300 eV, lengths × 1.0177). Neighbours are an element's atoms up to 1.25 times as far as its nearest. A Bader charge is left out where the program warned that the basins are ill-defined. A segregation energy is a form's energy less that of the guest's lowest form in the perfect crystal, so a negative one means that the boundary binds it. Whether the guest would dissolve or precipitate isn't tested.", "known_errors": "In our tests on 14 cases in metals, twice the area moved the lowest segregation energy by 0.04 eV on average (6% of the mean size, and at most 0.20 eV), and the change in the work of separation by 0.05 eV on average (5% of the mean size, and at most 0.39 eV). Harder searches on other potentials found a form over 0.05 eV lower, in the bulk or at the boundary, in none of 40 random cases, and on the faces in 1 of 40.", "lab_check": "This sort missed its lab check, of segregation energies in metals. Differences between guests' enthalpies in one metal were off by 0.43 eV, or 139% of their measured size. The median of three of our higher-energy boundaries stood for a polycrystal. Ours is the lowest site's energy at 0 K, while a measurement is made hot, and averages over many sites.", "clean_boundary": {"method": "r²SCAN", "crystal": "fcc", "sigma": 19, "disorientation_deg": 26.53, "energy_J_m2": 0.6, "excess_volume_A": 0.47, "work_of_separation_J_m2": 1.59, "roomiest_hole_radius_A": 2.24, "roomiest_hole_radius_in_the_bulk_A": 2.0, "repeat_in_coincidence_cells": 1, "found_by": "A search of 1,290 trials on interatomic potentials, ranked by the learned PET-MAD, varied the grains' slide, the boundary's number of atoms and its repeat, at the crystal's composition. r²SCAN relaxed the lowest candidates, and this is the lowest of those that ended soundly, or the simplest that ties with it. Another form lies within 3% of its energy."}, "in_the_perfect_crystal": [{"form": "in place of Al", "r²SCAN": {"site_without_the_guest": {"neighbours": "12 Al at a mean 2.82 Å", "Voronoi_volume_A3": 15.9}, "guest_to_neighbours_A": {"Al": [2.81, 2.81, 2.81, 2.81, 2.81, 2.81, 2.81, 2.81, 2.81, 2.81, 2.81, 2.81]}, "guest_Voronoi_volume_A3": 15.7, "largest_move_of_the_host_A": 0.02, "guest_Bader_charge_e": -1.62}}], "at_the_boundary": [{"form": "in place of Al, 1.3 Å from the plane", "such_places_per_nm2": 11.5, "r²SCAN": {"site_without_the_guest": {"neighbours": "10 Al at a mean 2.79 Å", "Voronoi_volume_A3": 16.9}, "guest_to_neighbours_A": {"Al": [2.54, 2.64, 2.68, 2.69, 2.73, 2.73, 2.8, 2.8, 2.98, 2.99]}, "guest_Voronoi_volume_A3": 16.1, "largest_move_of_the_host_A": 0.14, "segregation_energy_eV": -0.34}}, {"form": "interstitial, on the plane", "such_places_per_nm2": 5.75, "r²SCAN": {"nearest_site_of_the_clean_cell_A": 2.05, "guest_to_neighbours_A": {"Al": [2.43, 2.43, 2.58, 2.58, 2.6, 2.6, 2.73, 2.76]}, "guest_Voronoi_volume_A3": 15.0, "largest_move_of_the_host_A": 0.4, "guest_Bader_charge_e": -2.79, "segregation_energy_eV": -0.19}}, {"form": "in place of Al, 3.9 Å from the plane", "such_places_per_nm2": 11.5, "r²SCAN": {"site_without_the_guest": {"neighbours": "12 Al at a mean 2.84 Å", "Voronoi_volume_A3": 16.1}, "guest_to_neighbours_A": {"Al": [2.69, 2.75, 2.75, 2.75, 2.76, 2.76, 2.8, 2.8, 2.89, 2.9, 3.0, 3.0]}, "guest_Voronoi_volume_A3": 15.8, "largest_move_of_the_host_A": 0.09, "guest_Bader_charge_e": -1.68, "segregation_energy_eV": -0.08}}, {"form": "in place of Al, 1.9 Å from the plane", "such_places_per_nm2": 11.5, "r²SCAN": {"site_without_the_guest": {"neighbours": "11 Al at a mean 2.86 Å", "Voronoi_volume_A3": 17.7}, "guest_to_neighbours_A": {"Al": [2.74, 2.75, 2.77, 2.77, 2.82, 2.83, 2.85, 2.88, 2.88, 2.9, 2.91]}, "guest_Voronoi_volume_A3": 17.1, "largest_move_of_the_host_A": 0.09, "segregation_energy_eV": -0.05}}, {"form": "in place of Al, 3.0 Å from the plane (the tightest site)", "such_places_per_nm2": 11.5, "r²SCAN": {"site_without_the_guest": {"neighbours": "12 Al at a mean 2.83 Å", "Voronoi_volume_A3": 16.0}, "guest_to_neighbours_A": {"Al": [2.7, 2.7, 2.76, 2.77, 2.79, 2.79, 2.79, 2.82, 2.83, 2.86, 2.88, 3.11]}, "guest_Voronoi_volume_A3": 15.7, "largest_move_of_the_host_A": 0.11, "guest_Bader_charge_e": -1.68, "segregation_energy_eV": -0.04}}, {"form": "in place of Al, on the plane (the roomiest site)", "such_places_per_nm2": 5.75, "r²SCAN": {"site_without_the_guest": {"neighbours": "12 Al at a mean 2.92 Å", "Voronoi_volume_A3": 17.8}, "guest_to_neighbours_A": {"Al": [2.79, 2.81, 2.81, 2.81, 2.82, 2.83, 2.96, 2.96, 2.98, 2.98, 3.06, 3.07]}, "guest_Voronoi_volume_A3": 17.6, "largest_move_of_the_host_A": 0.08, "segregation_energy_eV": 0.06}}], "lowest_form": {"segregation_energy_eV": {"r²SCAN": -0.34, "PBEsol": -0.26, "RPBE": -0.25}, "agreement": "The methods agree on the sign. In r²SCAN, PBEsol and RPBE the boundary binds the guest. They span 0.09 eV, or 26% of the largest."}, "cohesion": {"method": "The cell is parted at the weakest cut that was found for the clean boundary (others may be as weak) by 13 Å of vacuum, with a dipole correction, and relaxed. The change in the work of separation is the guest's energy on the faces less that in its lowest form at the boundary (Rice and Wang's measure), so a positive one strengthens it and a negative one embrittles it. This is ideal brittle parting, with no plasticity, and it matters only as far as the guest gathers there. r²SCAN relaxed 5 of the potential's forms on the faces.", "lab_check": "This sort passed its lab check, of the sign of a guest's effect on cohesion in metals. Most of those measurements are loose, and the size of the change is unchecked.", "with_the_guest_in_its_lowest_form_on_or_just_under_either_face": {"form": "added, 0.8 Å beyond the outermost plane of a face", "r²SCAN": {"guest_to_neighbours_A": {"Al": [2.54, 2.58, 2.58, 2.64, 2.65]}, "largest_move_of_the_host_A": 0.25, "guest_Bader_charge_e": -1.98, "change_in_work_function_eV": 0.15, "segregation_energy_eV": -0.54}, "change_in_work_of_separation_eV_per_guest": {"r²SCAN": -0.19, "PBEsol": -0.09, "RPBE": -0.21}, "at_this_coverage": {"r²SCAN": {"J_m2": -0.04, "percent_of_the_clean_work": -2.2}}, "agreement": "The methods agree on the sign. In r²SCAN, PBEsol and RPBE it lowers the work of separation of the boundary. They span 0.12 eV, or 57% of the largest."}, "with_the_guest_left_where_that_cut_finds_it": {"form": "in place of Al, in the outermost plane of a face", "r²SCAN": {"site_without_the_guest": {"neighbours": "7 Al at a mean 2.79 Å"}, "guest_to_neighbours_A": {"Al": [2.6, 2.67, 2.67, 2.71, 2.71, 2.83, 2.84]}, "largest_move_of_the_host_A": 0.13, "guest_Bader_charge_e": -1.7, "change_in_work_function_eV": 0.04, "segregation_energy_eV": -0.28}, "change_in_work_of_separation_eV_per_guest": {"r²SCAN": 0.06, "PBEsol": 0.08, "RPBE": 0.02}, "at_this_coverage": {"r²SCAN": {"J_m2": 0.01, "percent_of_the_clean_work": 0.7}}, "agreement": "In r²SCAN and PBEsol it raises the work of this parting, which isn't the easiest. In RPBE the value is within 0.05 eV of zero. They span 0.06 eV, or 75% of the largest."}}, "structure": {"about": "The lowest form at the boundary, relaxed in r²SCAN, in Å, from the guest outwards. The boundary is normal to z.", "cell": [[7.062, -6.156, 0.0], [7.062, 6.156, 0.0], [0.0, 0.0, 28.441]], "atoms": "Si 0.00 0.00 0.00; Al 0.00 0.00 2.54; Al -0.01 -0.66 -2.55; Al 1.40 1.66 -1.58; Al -1.40 1.66 -1.58; Al 1.40 -2.28 -0.54; Al -1.41 -2.28 -0.54; Al 2.80 0.03 0.09; Al -2.80 0.03 0.08; Al -1.41 2.25 1.37; Al 1.42 2.25 1.37; Al 2.82 -0.65 -2.54; Al -2.83 -0.66 -2.55; Al -2.83 0.02 2.67; Al 2.84 0.02 2.67; Al 0.00 3.87 -0.55; Al 0.00 -3.92 1.37; Al 1.41 -2.29 3.29; Al -1.41 -2.29 3.29; Al 1.40 0.98 -4.34; Al -1.43 0.98 -4.34; Al 1.40 -2.90 -3.41; Al -1.42 -2.90 -3.41; Al -0.01 3.25 -3.40; Al 0.00 -4.49 -1.59; Al 4.23 1.67 -1.59; Al -4.24 1.67 -1.59; Al 1.40 1.65 4.32; Al -1.40 1.65 4.32; Al 4.23 -2.28 -0.54; Al -4.23 -2.28 -0.54; Al -4.24 2.23 1.37; Al 4.24 2.23 1.37; Al 0.00 3.87 3.30; Al -0.01 -0.66 5.26; Al -0.02 -1.30 -5.29; Al 2.81 3.25 -3.40; Al -2.83 3.25 -3.41; Al -5.64 0.03 0.08; Al 5.64 0.03 0.08; Al -4.24 -2.30 3.29; Al 4.24 -2.30 3.29; Al 2.82 -0.66 5.30; Al -2.83 -0.66 5.30; Al 2.80 -1.30 -5.28; Al 4.22 0.98 -4.34; Al -2.84 -1.30 -5.28; Al -4.25 0.98 -4.34; Al 5.64 -0.66 -2.55; Al -5.66 -0.66 -2.55; Al -5.65 0.02 2.67; Al 0.00 -4.49 4.35; Al 5.66 0.02 2.67; Al 4.23 1.66 4.34; Al -4.24 1.66 4.35; Al -0.03 2.59 -6.17; Al -0.02 -5.18 -4.34; Al 1.40 -2.90 6.16; Al -1.42 -2.90 6.16; Al -0.01 3.25 6.16; Al 1.38 0.31 -7.11; Al 2.80 2.59 -6.17; Al 1.39 -3.57 -6.17; Al -1.44 0.31 -7.11; Al -1.44 -3.57 -6.17; Al -2.85 2.59 -6.17; Al 1.39 0.97 7.08; Al -1.43 0.97 7.08; Al 1.39 4.85 -5.28; Al -1.43 4.85 -5.28; Al 2.81 3.24 6.15; Al -2.83 3.24 6.15; Al 5.64 -0.66 5.30; Al -5.66 -0.66 5.30; Al -0.02 -1.30 8.02; Al 4.21 0.31 -7.11; Al -0.03 -1.97 -8.05; Al -4.27 0.31 -7.12; Al 4.22 0.98 7.09; Al -4.25 0.98 7.09; Al 2.81 -1.30 8.03; Al -2.85 -1.30 8.03; Al 2.79 -1.96 -8.05; Al -2.86 -1.96 -8.05; Al -0.02 -5.18 7.10; Al -0.04 1.95 -8.91; Al 1.38 4.19 -8.05; Al -1.45 4.19 -8.05; Al -0.03 -5.84 -7.11; Al -0.03 2.59 8.92; Al 1.39 4.85 8.03; Al -1.43 4.85 8.03; Al 2.79 1.95 -8.91; Al -2.86 1.95 -8.91; Al 2.80 2.59 8.92; Al 1.39 -3.57 8.92; Al -2.85 2.59 8.92; Al -1.44 -3.57 8.92; Al 1.38 -4.21 -8.91; Al 1.38 0.31 9.86; Al -1.45 -4.21 -8.91; Al 1.37 -0.38 -9.87; Al -1.44 0.31 9.86; Al -1.46 -0.38 -9.87; Al 4.19 -0.38 -9.87; Al 4.21 0.31 9.87; Al -4.27 0.31 9.86; Al -4.28 -0.38 -9.87; Al -0.04 -1.97 10.80; Al -0.05 -2.58 -10.92; Al 2.79 -1.97 10.80; Al -2.86 -1.97 10.80; Al -0.04 5.78 -9.87; Al -0.03 -5.85 9.86; Al 2.78 -2.58 -10.92; Al 1.37 3.58 -10.92; Al -2.87 -2.58 -10.92; Al -1.46 3.58 -10.92; Al -0.05 1.26 -11.55; Al 1.38 4.19 10.80; Al -1.45 4.19 10.80; Al -0.04 1.94 11.66; Al 2.78 1.26 -11.55; Al -2.87 1.26 -11.55; Al 2.79 1.95 11.66; Al -2.86 1.94 11.66; Al 1.37 -4.21 11.66; Al -1.45 -4.21 11.66; Al 1.37 -4.89 -11.55; Al 1.37 -0.38 12.62; Al -1.46 -0.38 12.62; Al 5.60 1.26 -11.55; Al 1.37 -0.95 -12.85; Al -1.46 -0.95 -12.85; Al 4.19 -0.38 12.62; Al -4.28 -0.38 12.62; Al 4.19 -0.95 -12.85; Al -4.28 -0.95 -12.85; Al -0.05 5.21 -12.85; Al -0.04 5.77 12.62; Al -0.05 -2.58 13.67; Al 2.78 -2.58 13.67; Al -0.05 1.26 -14.14; Al 1.37 3.58 13.67; Al -2.87 -2.58 13.67; Al -1.46 3.58 13.67; Al 2.78 1.26 -14.14; Al -2.87 1.26 -14.14; Al 1.37 -4.89 -14.14; Al 5.60 1.26 -14.14"}, "run_times": ["relaxations with the learned potential PET-MAD, which propose the guest's sites, 3 runs (150 to 256 atoms): 244 to 352 s each on 16 vCPUs (AMD EPYC, Intel Xeon).", "r²SCAN relaxation, 21 runs (150 to 257 atoms): 29 to 252 s each on 8 vCPUs (AMD EPYC, Intel Xeon).", "r²SCAN single point, with a search for lower electronic states, in the DFT code (256 atoms): 177 s on 32 vCPUs (Intel Xeon).", "r²SCAN single point, with a search for lower electronic states, in the DFT code (256 atoms): 20 s on one H100.", "PBEsol stresses of the perfect crystal, for its lattice, in the DFT code (1 atoms): 4 s on 16 vCPUs (AMD EPYC).", "PBEsol single point, with a search for lower electronic states, in the DFT code, 5 runs (150 to 256 atoms): 13 to 28 s each on one H100.", "RPBE stresses of the perfect crystal, for its lattice, in the DFT code (1 atoms): 4 s on 16 vCPUs (AMD EPYC).", "RPBE single point, with a search for lower electronic states, in the DFT code, 5 runs (150 to 256 atoms): 14 to 17 s each on one H100.", "r²SCAN single point, with a search for lower electronic states, in the DFT code, 10 runs (150 to 151 atoms): 109 to 334 s each on 16 vCPUs (AMD EPYC, Intel Xeon, Intel Xeon 6975P-C).", "PBEsol single point, with a search for lower electronic states, in the DFT code, 2 runs (150 atoms): 101 to 105 s each on 16 vCPUs (Intel Xeon, Intel Xeon 6975P-C).", "RPBE single point, with a search for lower electronic states, in the DFT code, 2 runs (150 atoms): 137 to 289 s each on 16 vCPUs (AMD EPYC 9755, Intel Xeon)."]}